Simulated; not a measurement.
{"formula": "Ba6BiSe2At3", "space_group": "C2/m", "property": "Bader charges", "method": {"name": "r²SCAN+rVV10, with Bader's analysis of the density", "program": "our DFT code", "known_error": "In our tests on over 100 crystals, our DFT code's and VASP's mean charges of an element differed by 0.01 e in the median, and by about 0.3 e at most, in perchlorates, where our DFT code's match a calculation with all the electrons."}, "notes": ["A Bader charge is not an oxidation state: in a salt it's usually smaller, and in an alloy it also counts how the atoms share the space.", "Our own script averages the atoms' charges, and gives any maximum of the density on a bond between two like atoms of a non-metal or metalloid to those atoms.", "Electrons between the atoms, as in an electride, count as an atom's unless the density has a maximum there.", "The values leave out spin–orbit coupling.", "The remaining notes are on the crystal's structure and ground state.", "Nearly all the compounds of At from which the hull is built are copies of like elements' compounds, so a missing competing phase is likelier than usual.", "Spin–orbit coupling, left out unless a result names it, is strong in At. In our r²SCAN tests it raised four astatides' formation energies by 0.2 eV per At atom, lowered KAtF₄'s by as much, and narrowed the astatides' gaps by up to 0.9 eV."], "structure": {"cell": {"a": 8.402, "b": 14.567, "c": 8.742, "beta": 108.74}, "sites": [["Ba", "4i", 0.2746, 0, 0.7878], ["Ba", "8j", 0.2443, 0.1724, 0.2153], ["Bi", "2a", 0, 0, 0], ["Se", "4g", 0, 0.3328, 0], ["At", "2d", 0, 0.5, 0.5], ["At", "4h", 0, 0.1616, 0.5]], "relaxed_in": "r²SCAN+rVV10", "starting_structure": "a guess, made by putting other elements into another crystal's structure, with its cell estimated from like compounds, by learned potentials and a fit to DFT's volumes"}, "values": {"mean_charges_e": {"Ba": 1.27, "Bi": -1.88, "Se": -1.55, "At": -0.89}, "mean_basin_volumes_Å3": {"Ba": 31.1, "Bi": 59.3, "Se": 44.0, "At": 57.5}}, "ground_state": {"method": "r²SCAN+rVV10", "program": "our DFT code", "energy_above_hull_meV_per_atom": 0, "magnetic_order": "none"}, "run_times": {"this_property": ["Our DFT code, r²SCAN+rVV10 single point with Bader charges (12 atoms, 192 k-points): 42 s on 16 vCPUs (Intel Xeon)."]}}